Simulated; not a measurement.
{"formula": "Zr2Ir5Ga", "space_group": "Pbam", "property": "Bader charges", "method": {"name": "r²SCAN, with Bader's analysis of the density", "program": "our DFT code", "known_error": "In our tests on over 100 crystals, our DFT code's and VASP's mean charges of an element differed by 0.01 e in the median, and by about 0.3 e at most, in perchlorates, where our DFT code's match a calculation with all the electrons."}, "notes": ["Sites are numbered by element in the order of the structure's list, and are given only where an element's atoms differ by 0.05 e or more.", "A Bader charge is not an oxidation state: in a salt it's usually smaller, and in an alloy it also counts how the atoms share the space.", "Our own script averages the atoms' charges, and gives any maximum of the density on a bond between two like atoms of a non-metal or metalloid to those atoms.", "Electrons between the atoms, as in an electride, count as an atom's unless the density has a maximum there.", "The values leave out spin–orbit coupling."], "structure": {"cell": {"a": 5.559, "b": 11.067, "c": 4.051}, "sites": [["Zr", "4g", 0.2027, 0.1358, 0], ["Ir", "2b", 0, 0, 0.5], ["Ir", "4g", 0.2055, 0.3854, 0], ["Ir", "4h", 0.0445, 0.7528, 0.5], ["Ga", "2d", 0, 0.5, 0.5]], "relaxed_in": "r²SCAN", "starting_structure": "a guess, made by putting other elements into another crystal's structure, and relaxing or resizing it with learned potentials"}, "values": {"mean_charges_e": {"Zr": 1.84, "Ir": -0.84, "Ga": 0.49}, "charges_of_unlike_sites_e": {"Ir1": -0.85, "Ir2": -0.91, "Ir3": -0.76}, "mean_basin_volumes_Å3": {"Zr": 11.1, "Ir": 18.1, "Ga": 11.8}}, "ground_state": {"method": "r²SCAN", "program": "our DFT code", "energy_above_hull_meV_per_atom": 0, "magnetic_order": "none"}, "run_times": {"this_property": ["Our DFT code, r²SCAN single point with Bader charges (16 atoms, 378 k-points): 23 s on 16 vCPUs (AMD EPYC)."]}}